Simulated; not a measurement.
{"property": "binding of a point defect to a dislocation", "host": "Au", "host_structure": "fcc", "dislocation": "1/2⟨110⟩ 60° dislocation", "burgers_vector": "1/2⟨110⟩, 2.89 Å long", "line": "⟨110⟩", "glide_plane": "{111}", "defect": "V in place of Au", "series": ["Substitutes for Au, and its vacancy, at the 1/2⟨110⟩ 60° dislocation in Au, by defect", "V in place of Au at the dislocations of Au, by dislocation", "Substitutional V at the 1/2⟨110⟩ 60° dislocation in fcc elements, by host"], "definition": "The defect's energy in the perfect crystal less that at its best place found at the core, each over the same cell without it, so that a positive value means attraction. The defect is defined by the atoms added and removed, and may take any shape.", "cell": "A periodic cell of 630 atoms, 8.7 Å long along the line, has two straight dislocations of opposite sign. Each lies 22 Å from the nearest other, and the cell was strained to cancel its mean normal stresses across the line, which leaves shear stresses of up to 0.6 GPa. Like dislocations repeat every 44 Å on a glide plane, which makes a split or spread core narrower than a lone one. One dislocation takes the defect.", "method": "Plane-wave PAW DFT in our DFT code, at 0 K, with no vibrations or spin–orbit coupling. Every run has a cutoff of 330 eV (the middle of its fade, and below the program's default for many elements), with our DFT code's larger frozen core for Au, and Gaussian smearing of 0.25 eV. PBEsol relaxed the structures, at its own lattice. The values in r²SCAN and RPBE are single points on those, scaled to each one's own volume. Each supercell's energy follows our DFT code's search for lower electronic states, magnetic ones included. The reference is a perfect supercell of 243 atoms with the same length along the line. Forces are under 0.02 eV/Å, with the atoms over 12 Å across the line from the defect held, on a 1×1×2 k-mesh that is shifted by a quarter step. Half-shifted meshes of 1×2×7 and 3×3×7 in the two cells, run from the same moments with no new search, change PBEsol's binding by -0.01 eV, which is added to each method's value. They also decide between places within 0.08 eV.", "search": "At the core the learned potential PET-OMat made 41 relaxations, from unlike sites and from random leaps. DFT relaxed 6 structures: the lowest of those and some sites picked for their strain or bonding. The perfect crystal was searched likewise, with 1 in DFT.", "known_errors": "This kind of calculation narrowly missed its check against measurements. r²SCAN gave 9 of 13 bindings within a factor of 1.5 (median error 18%), while H in Al, N in Fe, O in Ta and Ag in Al were 36 to 70% too weak. Differences between like cases had 13 of 16 signs right, but a median error of 53%, where 50% was allowed. That covers only the hosts Al, Fe, Ni, Cu, Ag, Ta and W. In a test with embedded-atom potentials, this cell bound a vacancy 15% more strongly in Al and 26% more strongly in Cu than a cell over twice as wide. In 5 DFT repeats, a line at least half as long again changed the binding by 0.015 eV (3%) on average. In 11 random cases, a search twice as wide and from another seed changed none by over 0.03 eV (3%). On nine bindings in Al, Cu, Mo and W, eight of them in smaller cells, r²SCAN in VASP differed by 0.012 eV (2%) on average, and by at most 0.035 eV (9%). On 27 in Al, Nb and Ta it differed by 0.029 eV (4%) on average, and most for Fe, whose moments differed too: by 0.12 eV (14%) in Ta, and by 0.23 eV in Nb, where our DFT code found no binding. In 58 tests of r²SCAN, PBEsol and RPBE on small cells, these settings gave forces within 0.5% of those at 600 eV with the default cores.", "doubts": ["Some of these results are doubtful; see the notes after them."], "binding_energy_eV": {"PBEsol": 0.01, "r²SCAN": 0.0, "RPBE": -0.01}, "agreement": "At least one is within 0.03 eV of zero, so the sign is unsure. They span 0.02 eV, or 300% of their mean size.", "by_place": {"about": "PBEsol's binding at each unlike place that it relaxed, on the relaxations' mesh, plus the finer meshes' change of the best place's binding. So the other rows can be 0.1 eV off.", "columns": ["x from the core's middle (Å)", "y", "the clean site's volume (% over the crystal's)", "nearest atoms", "binding (eV)"], "rows": [[-1.9, -5.1, -0.7, "12 Au at 2.78–2.89 Å", 0.01], [-15.5, 0.1, -0.1, "12 Au at 2.81–2.90 Å", -0.01, "between the dislocations"], [-8.2, -0.2, -0.9, "12 Au at 2.73–3.21 Å", -0.02], [-5.8, -0.3, -1.2, "11 Au at 2.72–2.89 Å", -0.05], [-3.5, -0.3, -1.3, "11 Au at 2.72–2.89 Å", -0.06], [-3.2, 2.1, 4.7, "12 Au at 2.76–3.19 Å", -0.14]]}, "structures_in_PBEsol": {"about": "Of the main states. Atoms are given in Å from the guest, with z along the line, and at the core y normal to {111}. The crystal's nearest neighbours are 2.89 Å apart. A Löwdin charge depends on its basis, and suits only a comparison of the two places.", "clean_core": {"atoms_unlike_the_crystal's_by_common_neighbour_analysis_in_2.89_ang_of_line": {"hcp": 7, "other": 5}}, "at_the_core": {"ang_from_the_core's_middle": 5.5, "side": "the extra half-plane's (compressed)", "clean_site's_Voronoi_volume_percent_over_the_crystal's": -0.7, "nearest_atoms": "12 Au at 2.78–2.89 Å", "ang_off_its_site": 0.01, "host_atoms_that_moved_over_0.3_bonds": 0, "Lowdin_charge_e": 0.22, "moment_added_to_the_cell_muB": 2.7, "guest's_Hirshfeld_moment_muB": 2.15, "atoms": ["V 0.00 0.00 0.00", "Au 2.41 0.02 1.39", "Au -2.41 0.01 -1.40", "Au -2.41 -0.01 1.45", "Au 2.41 0.03 -1.46", "Au -0.78 2.35 -1.36", "Au 0.78 -2.35 1.38", "Au 0.01 -0.01 2.85", "Au 0.00 0.00 -2.86", "Au -1.64 -2.35 -0.03", "Au 1.62 2.38 0.03", "Au 0.77 -2.35 -1.48", "Au -0.78 2.35 1.50", "Au 3.24 -2.37 -0.09", "Au -3.22 2.42 0.11", "Au -1.67 -2.41 2.86", "Au 1.64 2.43 -2.86", "Au -1.67 -2.40 -2.93", "Au 1.64 2.43 2.93"]}, "in_the_perfect_crystal": {"nearest_atoms": "12 Au at 2.84–2.85 Å", "ang_off_its_site": 0.0, "host_atoms_that_moved_over_0.3_bonds": 0, "Lowdin_charge_e": 0.22, "moment_added_to_the_cell_muB": 2.8, "guest's_Hirshfeld_moment_muB": 2.19, "atoms": ["V 0.00 0.00 0.00", "Au 1.64 2.32 0.00", "Au -1.64 -2.32 0.00", "Au -0.82 2.32 1.43", "Au 0.82 -2.32 -1.43", "Au -2.46 0.00 1.43", "Au 2.46 0.00 -1.43", "Au 0.82 -2.32 1.43", "Au -0.82 2.32 -1.43", "Au -2.46 0.00 -1.43", "Au 2.46 0.00 1.43", "Au 0.00 0.00 -2.85", "Au 0.00 0.00 2.85", "Au -1.67 -2.36 -2.90", "Au 1.67 2.36 2.90", "Au 3.34 -2.36 0.00", "Au -3.34 2.36 0.00", "Au 1.67 2.36 -2.90", "Au -1.67 -2.36 2.90"]}}, "notes_on_the_results": {"doubts": ["The defect is hardly bound or is repelled, so the value is only that of the best place tried, 5 Å from the core's middle, and would tend to zero farther out."]}, "run_times": ["PBEsol relaxation of the host alone in the dipole's cell, with a search for lower electronic states, in our DFT code (630 atoms): 240 s on one H200.", "a search of a defect's sites and shapes, with the learned potential PET-OMat, 2 runs (243 to 630 atoms): 73 to 91 s each on 16 vCPUs (AMD EPYC).", "PBEsol relaxation of the defect in the dipole's cell, with a search for lower electronic states, in our DFT code, 6 runs (630 atoms): 159 to 168 s each on one H100.", "PBEsol single point of the host alone in the dipole's cell, on a finer mesh, in our DFT code (630 atoms): 45 s on one H100.", "PBEsol single point of the defect in the dipole's cell, on a finer mesh, in our DFT code, 3 runs (630 atoms): 218 to 248 s each on one H100.", "r²SCAN single point of the defect in the dipole's cell, with a search for lower electronic states, in our DFT code (630 atoms): 322 s on one H100.", "r²SCAN single point of the host alone in the dipole's cell, with a search for lower electronic states, in our DFT code (630 atoms): 214 s on one H100.", "RPBE single point of the defect in the dipole's cell, with a search for lower electronic states, in our DFT code (630 atoms): 121 s on one H100.", "RPBE single point of the host alone in the dipole's cell, with a search for lower electronic states, in our DFT code (630 atoms): 135 s on one H100.", "PBEsol relaxation of the host alone in the perfect supercell, with a search for lower electronic states, in our DFT code (243 atoms): 644 s on 16 vCPUs (AMD EPYC).", "PBEsol relaxation of the defect in the perfect supercell, with a search for lower electronic states, in our DFT code (243 atoms): 29 s on one H100.", "PBEsol single point of the host alone in the perfect supercell, on a finer mesh, in our DFT code (243 atoms): 26 s on one H100.", "PBEsol single point of the defect in the perfect supercell, on a finer mesh, in our DFT code (243 atoms): 62 s on one H100.", "r²SCAN single point of the defect in the perfect supercell, with a search for lower electronic states, in our DFT code (243 atoms): 51 s on one H100.", "r²SCAN single point of the host alone in the perfect supercell, with a search for lower electronic states, in our DFT code (243 atoms): 846 s on 16 vCPUs (AMD EPYC).", "RPBE single point of the defect in the perfect supercell, with a search for lower electronic states, in our DFT code (243 atoms): 21 s on one H100.", "RPBE single point of the host alone in the perfect supercell, with a search for lower electronic states, in our DFT code (243 atoms): 603 s on 16 vCPUs (AMD EPYC)."]}